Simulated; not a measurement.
{"series": "Local modes of C_O–Sr_Hf in monoclinic HfO₂, by charge", "what_changes": "the charge", "about": "These values are gathered from the members' own records, and the series may have further members that aren't given here. A pair of members is compared in the methods that have both. The methods disagree on it if two put it in opposite orders, each by more than any stated margin, and it's otherwise too close to tell if one is within that margin. Signs are counted likewise. A percentage is null where the mean size is within the margin. Agreement between methods doesn't show that they're right.", "quantities": [{"quantity": "the harmonic wavenumber of the highest local vibrational mode of the defect's light atoms and their neighbours, in cm⁻¹", "methods_and_checks": ["Plane-wave PAW DFT in VASP, by finite displacements, in cells of 64 to 224 sites. Each method relaxes the defect itself, on one fixed lattice. A mode counts as local only outside the host's phonon bands, so a defect with none may still vibrate faster than one whose mode lies in a gap between them. Another method's value is for the mode that is highest in r²SCAN, though it may not be that method's own highest. It's r²SCAN's value times their ratio, which may be from a smaller cell or fewer k-points. A small v is a vacancy. For modes of heavier atoms, r²SCAN passed a check against 45 measured lines in semiconductors, with none in an oxide. It found no mode for one. Its harmonic values of the rest were 2.0% off on average and 9% at worst, and its changes between defects in one host were 8% off, with the right sign in 269 of the 270 that were over 3%. HSE06 was about 2% off, and PBEsol and RPBE 3 to 4% too low."], "members": [{"member": "-2", "note": "In r²SCAN it lies 9% above the host's phonon bands. The light atom with the largest share is C (86%), which is nearest to O at 1.62 Å and Hf at 2.08 Å.", "r²SCAN": 894.0, "PBEsol": 872.0, "RPBE": 867.0}, {"member": "-1", "note": "In r²SCAN it lies 6% above the host's phonon bands. The light atom with the largest share is C (72%), which is nearest to O at 1.48 Å and Hf at 2.15 Å.", "r²SCAN": 873.0, "HSE06": 913.0, "PBEsol": 897.0, "RPBE": 871.0}, {"member": "+2", "note": "In r²SCAN it lies 60% above the host's phonon bands. The light atom with the largest share is C (63%), which is nearest to O at 1.30 Å and O at 1.35 Å.", "r²SCAN": 1311.0, "HSE06": 1364.0, "PBEsol": 1290.0, "RPBE": 1291.0}, {"member": "+4", "note": "In r²SCAN it lies 82% above the host's phonon bands. The light atom with the largest share is C (74%), which is nearest to O at 1.28 Å and O at 1.29 Å.", "r²SCAN": 1490.0, "HSE06": 1542.0, "PBEsol": 1471.0, "RPBE": 1456.0}], "agreement": {"margin": 10.0, "all methods": {"on_each_member's_sign": {"agree": 4, "disagree": 0}, "on_each_pair's_order": {"agree": 5, "disagree": 1}}, "PBEsol against r²SCAN": {"on_each_member's_sign": {"agree": 4, "disagree": 0}, "on_each_pair's_order": {"agree": 5, "disagree": 1}, "mean_difference": -9.5, "mean_absolute_difference_as_percent_of_the_mean_size": 1.9, "mean_absolute_difference_in_changes_between_members_as_percent_of_their_mean_size": 6.2}, "RPBE against r²SCAN": {"on_each_member's_sign": {"agree": 4, "disagree": 0}, "on_each_pair's_order": {"agree": 5, "disagree": 0, "too_close_to_tell": 1}, "mean_difference": -20.8, "mean_absolute_difference_as_percent_of_the_mean_size": 1.8, "mean_absolute_difference_in_changes_between_members_as_percent_of_their_mean_size": 4.5}, "HSE06 against r²SCAN": {"on_each_member's_sign": {"agree": 3, "disagree": 0}, "on_each_pair's_order": {"agree": 3, "disagree": 0}, "mean_difference": 48.3, "mean_absolute_difference_as_percent_of_the_mean_size": 3.9, "mean_absolute_difference_in_changes_between_members_as_percent_of_their_mean_size": 2.1}}}]}